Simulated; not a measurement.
{"series": "Adsorption of OH on hydroxylated HfO₂", "what_changes": "its form and face", "about": "These values are gathered from the members' own records, and the series may have further members that aren't given here. A pair of members is compared in the methods that have both. The methods disagree on it if two put it in opposite orders, each by more than any stated margin, and it's otherwise too close to tell if one is within that margin. Signs are counted likewise. A percentage is null where the mean size is within the margin. Agreement between methods doesn't show that they're right.", "quantities": [{"quantity": "adsorption energy, in eV", "methods_and_checks": ["Plane-wave PAW DFT, with one adsorbate in a periodic slab's cell. A learned potential proposed the poses, r²SCAN+rVV10 relaxed the best, and the other functionals took its lowest structure, which they relaxed again on metals and left as it was elsewhere, so another form may be lower in them. Each value is for the lowest structure found in which the adsorbate stays whole, counted from the clean slab and the free adsorbate, and is negative for binding. A member that reacted in every start, or in effect in its lowest structure, is missing. Reactions weren't searched for and no barrier was calculated, so a member with no remark on a lower product may be only metastable too. Members can also differ in their cell, as each one's coverage shows, and unlike surfaces in their slab's thickness and in how fully they're ended."], "members": [{"member": "hydroxylated monoclinic HfO₂(-111), with 2.3 terminal OH and 2.3 bridging OH per nm²", "note": "0.8 per nm²; O bonded to the surface's Hf at 2.21 Å; its class is unchecked against measurements", "r²SCAN+rVV10": -1.78, "rev-vdW-DF2": -1.81, "RPBE-D3": -1.4, "HSE06-D3": -1.4, "ωB97M-V": -1.47}, {"member": "hydroxylated monoclinic HfO₂(001), with 7.6 bridging OH per nm²", "note": "0.9 per nm²; O bonded to the surface's Hf at 2.14 Å, hydrogen-bonded; its class is unchecked against measurements", "r²SCAN+rVV10": -1.53, "rev-vdW-DF2": -1.63, "RPBE-D3": -1.34, "HSE06-D3": -1.25, "ωB97M-V": -1.21}, {"member": "amorphous HfO₂ with 6.7 OH per nm²", "note": "0.8 per nm²; O bonded to the surface's Hf at 2.22 Å, reaching below the outermost atoms; its class is unchecked against measurements", "r²SCAN+rVV10": -1.65, "rev-vdW-DF2": -1.7, "RPBE-D3": -1.32, "HSE06-D3": -1.37, "ωB97M-V": -1.37}], "agreement": {"margin": 0.05, "all methods": {"on_each_member's_sign": {"agree": 3, "disagree": 0}, "on_each_pair's_order": {"agree": 1, "disagree": 0, "too_close_to_tell": 2}}, "rev-vdW-DF2 against r²SCAN+rVV10": {"on_each_member's_sign": {"agree": 3, "disagree": 0}, "on_each_pair's_order": {"agree": 3, "disagree": 0}, "mean_difference": -0.06, "mean_absolute_difference_as_percent_of_the_mean_size": 3.6, "mean_absolute_difference_in_changes_between_members_as_percent_of_their_mean_size": 28.0}, "RPBE-D3 against r²SCAN+rVV10": {"on_each_member's_sign": {"agree": 3, "disagree": 0}, "on_each_pair's_order": {"agree": 2, "disagree": 0, "too_close_to_tell": 1}, "mean_difference": 0.3, "mean_absolute_difference_as_percent_of_the_mean_size": 18.1, "mean_absolute_difference_in_changes_between_members_as_percent_of_their_mean_size": 76.0}, "HSE06-D3 against r²SCAN+rVV10": {"on_each_member's_sign": {"agree": 3, "disagree": 0}, "on_each_pair's_order": {"agree": 2, "disagree": 0, "too_close_to_tell": 1}, "mean_difference": 0.313, "mean_absolute_difference_as_percent_of_the_mean_size": 19.0, "mean_absolute_difference_in_changes_between_members_as_percent_of_their_mean_size": 40.0}, "ωB97M-V against r²SCAN+rVV10": {"on_each_member's_sign": {"agree": 3, "disagree": 0}, "on_each_pair's_order": {"agree": 3, "disagree": 0}, "mean_difference": 0.303, "mean_absolute_difference_as_percent_of_the_mean_size": 18.3, "mean_absolute_difference_in_changes_between_members_as_percent_of_their_mean_size": 16.0}}}]}